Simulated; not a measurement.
{"formula": "Y3Ir2In4", "space_group": "P-6", "property": "orbital make-up of the electronic states", "method": {"name": "r²SCAN, with Löwdin's projections of the states", "program": "our DFT code", "known_error": "In our tests on 61 crystals, our DFT code and VASP agreed within 0.05 eV on a centre and 1 point on a share nine times in ten, but another choice of orbitals often changes a share by 10 to 60% of itself, and typically moves a centre by 0.1 eV, or by 0.3 for an early metal's d and 0.7 for a metal's p."}, "notes": ["Our DFT code projects the states on free atoms' orbitals, made orthogonal by Löwdin's method, and our own script averages over energy, so counts and shares are approximate.", "A shell's centre is the mean energy of the middle 80% of its filled states, over all its element's atoms, and its marks are the means around their 10% and 90% points. Its count includes its share of the bonds, so a formally empty shell has one too.", "Energies are from the Fermi level, and states are counted down to −12 eV, or −17 for Y 4d, In 5s and In 5p. A shell may have gaps between its marks, so its centre is a mean and needn't be a level. Weight in a distant band can pull a mark far out, and the centre too.", "Densities of states are of both spins, and are converged to about 5%, except beside narrow peaks and in dips. Those at the Fermi level are averaged over about 0.1 eV, so beside a steep edge they take in its tail.", "The rest of the states lies in shells that aren't named, such as most elements' outer s, or in no orbital, as between the atoms. Most metals' empty p shells aren't projected on, so their neighbours' counts and shares take in part of that weight.", "The d shell of Y is wide enough to take in part of the neighbours' states, so its weight in the filled states and at the Fermi level can be too high.", "These states are calculated without spin–orbit coupling, which would split In 5p and Ir 5d."], "structure": {"cell": {"a": 7.765, "c": 3.887}, "sites": [["Y", "3j", 0.0321, 0.4133, 0], ["Ir", "1a", 0, 0, 0], ["Ir", "1d", "1/3", "2/3", 0.5], ["In", "1f", "2/3", "1/3", 0.5], ["In", "3k", 0.0019, 0.7471, 0.5]], "relaxed_in": "r²SCAN", "starting_structure": "a guess, made by putting other elements into another crystal's structure, and relaxing or resizing it with learned potentials"}, "values": {"filled_shells": {"Y 4d": {"electrons_per_atom": 2.0, "centre_eV": -2.29, "lower_mark_eV": -5.6, "upper_mark_eV": -0.3}, "Ir 5d": {"electrons_per_atom": 8.1, "centre_eV": -2.31, "lower_mark_eV": -3.5, "upper_mark_eV": -1.1}, "In 5s": {"electrons_per_atom": 1.1, "centre_eV": -5.93, "lower_mark_eV": -8.0, "upper_mark_eV": -2.3}, "In 5p": {"electrons_per_atom": 2.2, "centre_eV": -2.61, "lower_mark_eV": -6.2, "upper_mark_eV": -0.4}}, "states_at_the_fermi_level_per_eV_per_atom": 0.57, "mean_states_per_eV_per_atom_in_ranges_from_the_fermi_level": {"−1.5 to 0 eV": 0.63, "−0.3 to 0 eV": 0.6, "0 to 0.3 eV": 0.51, "0 to 1.5 eV": 0.34}, "shares_at_the_fermi_level_percent": {"Y 4d": 37, "In 5p": 36, "Ir 5d": 16, "In 5s": 3, "the rest": 9}, "states_at_the_fermi_level_per_eV_per_atom_of_its_element": {"Y 4d": 0.64, "Ir 5d": 0.41, "In 5s": 0.034, "In 5p": 0.46}}, "ground_state": {"method": "r²SCAN", "program": "our DFT code", "energy_above_hull_meV_per_atom": 0, "magnetic_order": "none"}, "notes_on_the_results": {"notes": ["Within 1.5 eV of the Fermi level the density of states, per eV and atom and averaged over about 0.1 eV, is highest (0.87) at −0.60 eV. Within 1.5 eV of the Fermi level it is lowest (0.21) at +0.80 eV."]}, "run_times": {"this_property": ["Our DFT code, r²SCAN single point with density of states (9 atoms, 324 k-points, 1,700-point k-mesh for the density of states): 33 s on 16 vCPUs (AMD EPYC)."]}}